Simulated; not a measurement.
{"formula": "MgAl4S7", "space_group": "Pmn2_1", "property": "orbital make-up of the electronic states", "method": {"name": "r²SCAN, with Löwdin's projections of the states", "program": "our DFT code", "known_error": "In our tests on 61 crystals, our DFT code and VASP agreed within 0.05 eV on a centre and 1 point on a share nine times in ten, but another choice of orbitals often changes a share by 10 to 60% of itself, and typically moves a centre by 0.1 eV, or by 0.3 for an early metal's d and 0.7 for a metal's p."}, "notes": ["Our DFT code projects the states on free atoms' orbitals, made orthogonal by Löwdin's method, and our own script averages over energy, so counts and shares are approximate.", "A shell's centre is the mean energy of the middle 80% of its filled states, over all its element's atoms, and its marks are the means around their 10% and 90% points. Its count includes its share of the bonds, so a formally empty shell has one too.", "Energies are from the valence-band top, and states are counted down to −17 eV. A shell may have gaps between its marks, so its centre is a mean and needn't be a level. Weight in a distant band can pull a mark far out, and the centre too.", "The shares of the highest filled and the lowest empty state are means over any states that are degenerate with them. Those within 0.3 eV can differ, since a flatter band nearby can outweigh that state.", "The remaining notes are on the crystal's structure and ground state.", "The gap in r²SCAN is typically 20 to 30% too narrow, by our tests."], "caution": "Some of these results are doubtful; see the notes after them.", "values": {"filled_shells": {"Al 3p": {"electrons_per_atom": 1.6, "centre_eV": null, "lower_mark_eV": null, "upper_mark_eV": -1.4}, "S 3p": {"electrons_per_atom": 4.8, "centre_eV": -1.97, "lower_mark_eV": -4.6, "upper_mark_eV": -0.4}}, "shares_within_0.3_eV_of_the_valence_band_top_percent": {"S 3p": 94, "Al 3p": 2, "the rest": 4}, "shares_within_0.3_eV_of_the_conduction_band_bottom_percent": {"Al 3p": 14, "S 3p": 9, "the rest": 77}, "shares_of_the_highest_filled_state_percent": {"S 3p": 94, "Al 3p": 2, "the rest": 4}, "shares_of_the_lowest_empty_state_percent": {"Al 3p": 9, "S 3p": 7, "the rest": 84}}, "structure": {"cell": {"a": 15.02, "b": 6.208, "c": 6.127}, "sites": [["Mg", "2a", 0, 0.0545, 0], ["Al", "4b", 0.1195, 0.6416, 0.1253], ["Al", "4b", 0.2465, 0.8507, 0.637], ["S", "2a", 0, 0.7845, 0.2869], ["S", "4b", 0.1146, 0.7602, 0.7809], ["S", "4b", 0.1187, 0.2899, 0.2061], ["S", "4b", 0.2436, 0.8026, 0.2633]], "relaxed_in": "r²SCAN", "starting_structure": "a guess, made by putting other elements into another crystal's structure, and relaxing or resizing it with learned potentials"}, "ground_state": {"method": "r²SCAN", "program": "our DFT code", "energy_above_hull_meV_per_atom": 83, "magnetic_order": "none"}, "notes_on_the_results": {"notes": ["Part of Al 3p lies far down, among the s bands, which pull its lower mark down to −12.4 eV, and can pull its centre too, which comes out at −5.99 eV, so neither is given as a value.", "The rest of the states lies in shells that aren't named, such as most elements' outer s, or in no orbital, as between the atoms. At the conduction-band bottom it is so large that the named shells are a poor description. Most metals' empty p shells aren't projected on, so their neighbours' counts and shares take in part of that weight."]}, "run_times": {"this_property": ["Our DFT code, r²SCAN single point with density of states (24 atoms, 48 k-points, 324-point k-mesh for the density of states): 62 s on 16 vCPUs (AMD EPYC)."]}}